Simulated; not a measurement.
{"formula": "FrTe2O6", "space_group": "R-3m", "property": "Bader charges", "method": {"name": "r²SCAN, with Bader's analysis of the density", "program": "our DFT code", "known_error": "In our tests on over 100 crystals, our DFT code's and VASP's mean charges of an element differed by 0.01 e in the median, and by about 0.3 e at most, in perchlorates, where our DFT code's match a calculation with all the electrons."}, "notes": ["Sites are numbered by element in the order of the structure's list, and are given only where an element's atoms differ by 0.05 e or more.", "A Bader charge is not an oxidation state: in a salt it's usually smaller, and in an alloy it also counts how the atoms share the space.", "Our own script averages the atoms' charges, and gives any maximum of the density on a bond between two like atoms of a non-metal or metalloid to those atoms.", "The values leave out spin–orbit coupling.", "The remaining notes are on the crystal's structure and ground state.", "Nearly all the compounds of Fr from which the hull is built are copies of like elements' compounds, so a missing competing phase is likelier than usual."], "structure": {"cell": {"a": 7.333, "c": 18.436}, "sites": [["Fr", "6c", 0, 0, 0.3767], ["Te", "3a", 0, 0, 0], ["Te", "9d", 0.5, 0, 0.5], ["O", "18h", 0.1294, 0.8706, 0.1853], ["O", "18h", 0.1353, 0.8647, 0.9344]], "relaxed_in": "r²SCAN", "starting_structure": "a guess, made by putting other elements into another crystal's structure, with its cell estimated from like compounds, by learned potentials and a fit to DFT's volumes"}, "values": {"mean_charges_e": {"Fr": 0.92, "Te": 3.24, "O": -1.23}, "charges_of_unlike_sites_e": {"Te1": 2.69, "Te2": 3.42}, "mean_basin_volumes_Å3": {"Fr": 38.2, "Te": 9.6, "O": 14.3}}, "ground_state": {"method": "r²SCAN", "program": "our DFT code", "energy_above_hull_meV_per_atom": 0, "magnetic_order": "none"}, "notes_on_the_results": {"notes": ["The remaining notes are on the crystal's structure and ground state.", "At its size, the gap in r²SCAN is typically 20 to 40% too narrow, by our tests, and can be under half the real one."]}, "run_times": {"this_property": ["Our DFT code, r²SCAN single point with Bader charges (18 atoms, 5×5×5 k-mesh): 19 s on 4 vCPUs (AMD EPYC)."]}}